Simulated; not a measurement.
{"title": "Diffusion of Be through Ta₂AlC, as an interstitial", "series": ["Be in conducting carbides, between the sites", "Guests in Ta₂AlC, between the sites"], "method": "Plane-wave PAW DFT in our DFT code, in a neutral periodic cell of the ideal crystal, of fixed size, at 0 K, with no zero-point energy or spin–orbit coupling. The learned potential PET-OMat-S 1.0 proposed starting structures, and gives none of the values. r²SCAN relaxed them with quicker settings: a 2×2×2 k-mesh, a smearing of 0.2 eV, coarser grids, larger cores for a host's late metals, and plane waves that fade out around 390 eV. r²SCAN's energies are single points at those structures, on a 6×6×5 mesh (interpolated from a coarser one) with that cutoff at 390 eV and a search for lower electronic and magnetic states, and are extrapolated from a smearing of 0.1 eV to none. PBEsol, RPBE and optB86b-vdW gave single points on the coarse mesh, with spin only where r²SCAN has moments and with those structures stretched to each one's own lattice, and take r²SCAN's correction for the mesh. Tantalum has 13 valence electrons.", "search": "The potential found 16 forms and tried 26 paths between them. r²SCAN then made 10 relaxations, screened the saddles that could matter by single points, and made 10 climbing-image elastic bands, from bent starts. No saddle's vibrations were calculated. The search lets the guest push out a host atom that stays near, but adds no other defect to the ideal crystal. This is diffusion through the perfect lattice, while in a real film grain boundaries are often much faster.", "definitions": "The migration barrier is the highest saddle of the lowest path found on which the guest can travel without end, over the defect's lowest form. The highest saddle over the guest's own element is the solution energy plus the barrier. The guest comes from hexagonal close-packed Be. The host's formation energy takes its carbon from diamond. A relaxation volume is by how much the defect would swell the crystal at a fixed shape (which the bulk modulus also assumes), and directions are on the conventional cell's three axes.", "known_errors": "Interstitials' barriers in compounds haven't been checked against measurements. In tests, a final mesh 1.6 times as dense moved 9 barriers by 0.01 eV on average (0.4% of their size, and 0.03 eV at most), and 21 vacancies' formation energies by 0.03 eV on average (1.4% of their size, and 0.13 eV at most). Cells of twice the size moved 14 barriers by 0.09 eV on average (3.0% of their size, and 0.39 eV at most), and 12 vacancies' formation energies by 0.07 eV on average (2.3% of their size, and 0.29 eV at most). VASP in our DFT code's place moved 7 barriers by 0.01 eV on average (0.3% of their size, and 0.02 eV at most), and 4 vacancies' formation energies by 0.01 eV on average (0.3% of their size, and 0.02 eV at most). The search can miss a lower path or form. Of 53 routes that a test searched again, twice as hard and with other potentials, 4 ended with a saddle or a resting form over 0.1 eV lower, and 2 with one that much higher, by up to 23% of the barrier. ", "host": {"name": "Ta₂AlC", "structure": "layered MAX phase", "space_group": "P6_3/mmc (194)", "r²SCAN lattice constants, Å": [3.076, 3.076, 13.93], "r²SCAN bulk modulus, GPa": 205, "supercell": "128 sites, at least 12.3 Å from their images", "formation energy, eV per atom": {"r²SCAN": -0.62, "PBEsol": -0.58, "RPBE": -0.56, "optB86b-vdW": -0.57}}, "values": {"migration barrier, eV": {"r²SCAN": 1.15, "PBEsol": 1.11, "RPBE": 1.06, "optB86b-vdW": 1.08}, "solution energy, eV": {"r²SCAN": 0.86, "PBEsol": 0.85, "RPBE": 0.88, "optB86b-vdW": 0.83}, "highest saddle over the guest's own element, eV": {"r²SCAN": 2.0, "PBEsol": 1.96, "RPBE": 1.95, "optB86b-vdW": 1.91}, "directions": "That barrier is for travel within the (0 0 1) plane or any equivalent.", "migration barrier in all three dimensions (an upper bound), eV": {"r²SCAN": 5.07, "PBEsol": 4.98, "RPBE": 4.76, "optB86b-vdW": 4.85}, "agreement": "r²SCAN, PBEsol, RPBE and optB86b-vdW put the migration barrier from 1.06 to 1.15 eV, a spread of 8% of r²SCAN's value."}, "rates": {"about": "Each is log₁₀ of a rate in s⁻¹, as ν exp(−E/kT) with that functional's energy. ν is 8 THz, the frequency in a sine-shaped well of the limiting hop's r²SCAN height, length and mass. That leaves out the entropy and the number of equivalent hops, which can add two or more decades, and an error of 0.1 eV is 0.75 decades at 400 °C.", "one interstitial's passages over the highest saddle": {"100 °C": {"r²SCAN": -2.6, "PBEsol": -2.0, "RPBE": -1.5, "optB86b-vdW": -1.7}, "400 °C": {"r²SCAN": 4.3, "PBEsol": 4.6, "RPBE": 4.9, "optB86b-vdW": 4.8}, "800 °C": {"r²SCAN": 7.5, "PBEsol": 7.7, "RPBE": 7.9, "optB86b-vdW": 7.8}}}, "the lowest form, in r²SCAN": {"form": "The guest lies off the sites, 1.77 Å from the nearest.", "guest's nearest atoms' distances, Å": {"Al": [2.19, 2.19, 2.19], "Ta": [2.76, 2.76, 2.77, 2.77, 2.77, 2.77]}, "guest's moment, μB": 0.0, "relaxation volume, Å³": 4.1, "atoms around the guest (x y z from it, Å)": "Al 0.00 -2.19 0.00; Al -1.89 1.11 0.00; Al 1.89 1.11 0.00; Ta 0.00 1.75 2.13; Ta 0.00 1.75 -2.14; Ta -1.52 -0.88 2.13; Ta 1.52 -0.88 2.13; Ta -1.52 -0.88 -2.14; Ta 1.52 -0.88 -2.14; C 0.00 0.01 3.43; C 0.00 0.01 -3.43"}, "the highest saddle, in r²SCAN": {"on a hop in which": "the guest moves 3.08 Å", "guest's nearest atoms' distances, Å": {"Al": [2.19, 2.51, 2.51], "Ta": [2.52, 2.52]}, "guest's moment, μB": 0.0, "relaxation volume, Å³": 6.6, "atoms around the guest (x y z from it, Å)": "Al 0.00 -2.19 0.00; Al 1.53 1.99 0.00; Al -1.53 1.99 0.00; Ta 0.00 1.12 -2.26; Ta 0.00 1.12 2.26; Ta 1.54 -1.56 -2.17; Ta -1.54 -1.56 -2.17; Ta 1.54 -1.57 2.18; Ta -1.54 -1.57 2.18; Al 3.14 -0.65 0.00; Al -3.14 -0.65 0.00"}, "path": {"about": "Energies here are r²SCAN's with the quicker settings, over form A, which is the lowest with the final ones. These hops can be repeated without end, and each round advances the guest by 3.08 Å along [1 0 0] on average.", "forms": {"A": {"energy, eV": 0.0, "form": "The guest lies off the sites, 1.77 Å from the nearest."}}, "hops": [{"from": "A", "to": "A", "in which": "the guest moves 3.08 Å", "top, eV": 1.13}]}, "run_times": ["r²SCAN relaxation of the perfect supercell, in our DFT code (128 atoms): 80 s on 16 vCPUs (AMD EPYC).", "r²SCAN single points at the full cutoff, on the fine mesh with a search for lower electronic states, and on the coarse mesh, in our DFT code (128 atoms): 468 s on 32 vCPUs (AMD EPYC).", "single points in PBEsol, RPBE, optB86b-vdW, in our DFT code (128 atoms): 204 s on 8 vCPUs (AMD EPYC).", "relaxations of a reference crystal or molecule in each functional, in our DFT code, 10 runs (1 to 8 atoms): 4 to 43 s each on 8 vCPUs (AMD EPYC, Intel Xeon).", "a search for forms and paths with the learned potential PET-OMat-S 1.0, which only proposes structures (129 atoms): 963 s on 8 vCPUs (AMD EPYC).", "a stretch of the search for the lowest path, which is many r²SCAN relaxations and elastic bands, in our DFT code (129 atoms): 325 s on one H100.", "r²SCAN single points at the full cutoff, on the fine mesh with a search for lower electronic states, and on the coarse mesh, in our DFT code, 4 runs (129 atoms): 31 to 38 s each on one H100.", "single points in PBEsol, RPBE, optB86b-vdW, in our DFT code (129 atoms): 25 s on one H100."]}